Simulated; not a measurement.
{"subject": "Diffusion of Cu along the Σ7 (321)[-111] symmetric tilt boundary of Rh (fcc)", "series": ["Solutes and the host's own atoms diffusing along the Σ7 (321)[-111] symmetric tilt boundary of Rh (fcc), in which the moving element changes", "Diffusion of Cu along grain boundaries of Rh (fcc), in which the boundary changes", "Diffusion of Cu along the Σ7 (321)[-111] symmetric tilt boundary of metals, in which the host changes"], "method": "Plane-wave PAW r²SCAN, at a cutoff of 450 eV, with no spin–orbit coupling, zero-point energy, tunnelling or entropy. The periodic cell has 144 sites and one defect, 8.5 Å from its images. Its size is fixed, as are the atoms at its second boundary, 12.4 Å away. The perfect crystal's cell has 108 sites, and meshes that are about as dense. A learned potential proposed the defect's forms and the hops between them, some of several atoms at once, within about 4.5 Å of the boundary. An optimiser of ours then relaxed on r²SCAN's forces the forms that might be lowest, and the forms and saddles of the lowest routes, aiming at 0.03 eV/Å, on 5 k-points and with a Gaussian smearing of 0.25 eV. Those runs had no spin. It passed by those of the host's hops that the potential, corrected by the case's DFT results, put about 0.3 eV or more under their route's top. Hops in which atoms pass from site to site in a ring round the cell were left out. Each relaxed hop was traced from end to end, in steps that move no atom by more than about 1 Å, so a short one may have no points but its ends and its top. No frequencies were calculated. Each energy is a single point on 29 k-points, with a search for lower electronic states, extrapolated from a smearing of 0.15 eV. There the program solves a few k-points and interpolates to the rest, and the search's trials take a coarser mesh. The other methods are such single points on r²SCAN's deciding structures, on 29 k-points, scaled to their own volume of Rh: PBEsol (360 eV, lengths × 0.9943) and RPBE (360 eV, lengths × 1.0142). Lengths, charges and moments are r²SCAN's. A route is a chain of hops that carries Cu on without end, at least partly along the named direction, and its migration barrier is its highest point over that defect's lowest form. A guest and its vacancy or extra atom travel together, within about half the cell's width, so routes on which they part are left out. Each activation energy counts from the lowest state in its own cell, so where the boundary binds the mover it can have a higher one than the crystal and still carry more. An activation energy adds the cost of forming that defect from the lowest state of Cu in the same cell, with the host's atoms taken from or given to the perfect crystal.", "known_errors": "In random cases without a gap, a second search, twice as hard and on another potential, changed the easiest direction's value by 0.03 eV on average (2% of the mean value), and by over 0.1 eV in 4 of 32, and the other direction's by 0.02 eV on average (1% of the mean value), and by over 0.1 eV in 3 of 32. In tests, mostly of metals' grain boundaries, a new search in a cell of about twice the area changed the easiest direction's value by 0.15 eV on average (8% of the mean value), and by over 0.1 eV in 7 of 12, and the other direction's by 0.13 eV on average (6% of the mean value), and by over 0.1 eV in 3 of 11. One ordered boundary or interface at 0 K isn't a real one, which is more disordered and has many routes.", "lab_check": "This sort missed its lab check, of activation energies in metals. Differences between guests in one metal were off by 0.41 eV, or 148% of their measured size. Differences between metals' self-diffusion were off by 0.50 eV, or 54% of their measured size. Most guests' measurements are of the triple product, which includes segregation, and were compared with the route's top over the guest in the perfect crystal. The median of three of our higher-energy boundaries stood for a polycrystal. Each was taken in its easiest direction, though a real polycrystal needs the harder ones too.", "clean_boundary": {"method": "r²SCAN", "crystal": "fcc", "sigma": 7, "disorientation_deg": 38.21, "energy_J_m2": 1.349, "excess_volume_A": 0.25, "work_of_separation_J_m2": 4.01, "roomiest_hole_radius_A": 2.13, "roomiest_hole_radius_in_the_bulk_A": 1.9, "repeat_in_coincidence_cells": 1, "found_by": "A search of 1,778 trials on interatomic potentials, ranked by the learned PET-MAD, varied the grains' slide, the boundary's number of atoms and its repeat, at the crystal's composition. r²SCAN relaxed the lowest candidates, and this is the lowest of those that ended soundly, or the simplest that ties with it."}, "doubts": ["Some of these results are doubtful; see the notes after them."], "in_the_perfect_crystal": [{"defect": "Cu on a site", "searched": {"PET-MAD": {"starts": 5, "forms": 1}, "r²SCAN": {"forms": 1}}, "forms": [{"form": "A", "Cu": {"neighbours_A": {"Rh": [2.68, 2.68, 2.68, 2.68, 2.68, 2.68, 2.68, 2.68, 2.68, 2.68, 2.68, 2.68]}, "next_atom_beyond_those_A": 3.79, "Voronoi_volume_A3": 13.6, "from_the_nearest_Rh_site_A": 0.0, "Bader_charge_e": 0.24}, "over_the_lowest_form_eV": {"r²SCAN": 0.0}}], "lowest_form_over_the_lowest_state_of_Cu_here_eV": {"r²SCAN": 0.0, "PBEsol": 0.0, "RPBE": 0.0}}, {"defect": "Cu in place of Rh, with one Rh vacancy", "searched": {"PET-MAD": {"starts": 20, "forms": 4, "paths": 6}, "r²SCAN": {"forms": 4, "paths": 2}}, "forms": [{"form": "A", "Cu": {"neighbours_A": {"Rh": [2.67, 2.67, 2.68, 2.68, 2.68, 2.68, 2.68, 2.68, 2.69, 2.69, 2.7, 2.7]}, "next_atom_beyond_those_A": 3.79, "Voronoi_volume_A3": 13.6, "from_the_nearest_Rh_site_A": 0.01, "Bader_charge_e": 0.23}, "emptiest_Rh_site_before_it_was_emptied": {"neighbours_A": {"Rh": [2.69, 2.69, 2.69, 2.69, 2.69, 2.69, 2.69, 2.69, 2.69, 2.69, 2.69, 2.69]}, "next_atom_beyond_those_A": 3.8, "Voronoi_volume_A3": 13.7}, "nearest_atom_to_that_site_now_A": 2.64, "Cu_to_that_A": 4.65, "over_the_lowest_form_eV": {"r²SCAN": 0.0}}, {"form": "B", "Cu": {"neighbours_A": {"Rh": [2.67, 2.67, 2.68, 2.68, 2.68, 2.68, 2.68, 2.68, 2.68, 2.68, 2.7, 2.72]}, "next_atom_beyond_those_A": 3.79, "Voronoi_volume_A3": 13.7, "from_the_nearest_Rh_site_A": 0.01, "Bader_charge_e": 0.25}, "emptiest_Rh_site_before_it_was_emptied": {"neighbours_A": {"Rh": [2.69, 2.69, 2.69, 2.69, 2.69, 2.69, 2.69, 2.69, 2.69, 2.69, 2.69, 2.69]}, "next_atom_beyond_those_A": 3.8, "Voronoi_volume_A3": 13.7}, "nearest_atom_to_that_site_now_A": 2.64, "Cu_to_that_A": 5.37, "over_the_lowest_form_eV": {"r²SCAN": 0.02}}, {"form": "C", "Cu": {"neighbours_A": {"Rh": [2.64, 2.64, 2.64, 2.64, 2.67, 2.67, 2.7, 2.7, 2.7, 2.7, 2.73]}, "next_atom_beyond_those_A": 3.72, "Voronoi_volume_A3": 14.6, "from_the_nearest_Rh_site_A": 0.05, "Bader_charge_e": 0.23}, "emptiest_Rh_site_before_it_was_emptied": {"neighbours_A": {"Rh": [2.69, 2.69, 2.69, 2.69, 2.69, 2.69, 2.69, 2.69, 2.69, 2.69, 2.69, 2.69]}, "next_atom_beyond_those_A": 3.8, "Voronoi_volume_A3": 13.7}, "nearest_atom_to_that_site_now_A": 2.64, "Cu_to_that_A": 2.64, "over_the_lowest_form_eV": {"r²SCAN": 0.03}}, {"form": "D", "Cu": {"neighbours_A": {"Rh": [2.67, 2.67, 2.67, 2.67, 2.68, 2.68, 2.68, 2.68, 2.69, 2.69, 2.69, 2.69]}, "next_atom_beyond_those_A": 3.78, "Voronoi_volume_A3": 13.6, "from_the_nearest_Rh_site_A": 0.01, "Bader_charge_e": 0.23}, "emptiest_Rh_site_before_it_was_emptied": {"neighbours_A": {"Rh": [2.69, 2.69, 2.69, 2.69, 2.69, 2.69, 2.69, 2.69, 2.69, 2.69, 2.69, 2.69]}, "next_atom_beyond_those_A": 3.8, "Voronoi_volume_A3": 13.7}, "nearest_atom_to_that_site_now_A": 2.64, "Cu_to_that_A": 3.79, "over_the_lowest_form_eV": {"r²SCAN": 0.09}}], "lowest_form_over_the_lowest_state_of_Cu_here_eV": {"r²SCAN": 1.79, "PBEsol": 2.02, "RPBE": 1.67}, "main_hops": [{"hop": 1, "between_forms": ["C", "C"], "atoms_that_move_A": [["Cu", 2.58]], "Cu_at_the_top": {"neighbours_A": {"Rh": [2.41, 2.41, 2.41, 2.42]}, "next_atom_beyond_those_A": 2.93, "Voronoi_volume_A3": 16.9, "Bader_charge_e": 0.28}, "top_over_its_two_ends_eV": {"r²SCAN": [0.89, 0.89]}, "top_over_the_lowest_form_eV": {"r²SCAN": 0.92}}, {"hop": 2, "between_forms": ["C", "C"], "atoms_that_move_A": [["Rh", 2.62]], "Rh_at_the_top": {"neighbours_A": {"Cu": [2.42], "Rh": [2.43, 2.47, 2.5, 2.83, 2.83, 2.99, 2.99]}, "next_atom_beyond_those_A": 3.45, "Voronoi_volume_A3": 17.1, "Bader_charge_e": 0.04}, "top_over_its_two_ends_eV": {"r²SCAN": [1.63, 1.63]}, "top_over_the_lowest_form_eV": {"r²SCAN": 1.65}}], "lowest_route_in_any_direction": {"hops_in_a_repeat": 4, "repeat_A": 2.69, "highest_hop": 2, "migration_barrier_eV": {"r²SCAN": 1.65, "PBEsol": 1.76, "RPBE": 1.54}}}, {"defect": "Cu as an interstitial, or on a site beside an interstitial Rh atom", "not_calculated": "The learned potential put this defect's forms, and any routes that it found, over 1 eV above another's."}], "at_the_boundary": [{"defect": "Cu on a site", "searched": {"PET-MAD": {"starts": 25, "forms": 9}, "r²SCAN": {"forms": 6}}, "forms": [{"form": "A", "Cu": {"height_A": 0.53, "neighbours_A": {"Rh": [2.45, 2.51, 2.54, 2.56, 2.56, 2.56, 2.58, 2.62, 2.67]}, "next_atom_beyond_those_A": 3.43, "Voronoi_volume_A3": 13.6, "from_the_nearest_Rh_site_A": 0.04, "Bader_charge_e": 0.17}, "over_the_lowest_form_eV": {"r²SCAN": 0.0}}, {"form": "B", "Cu": {"height_A": 1.42, "neighbours_A": {"Rh": [2.53, 2.59, 2.6, 2.61, 2.64, 2.69, 2.69, 2.7, 2.73, 2.79, 2.9]}, "next_atom_beyond_those_A": 3.65, "Voronoi_volume_A3": 14.2, "from_the_nearest_Rh_site_A": 0.06, "Bader_charge_e": 0.2}, "over_the_lowest_form_eV": {"r²SCAN": 0.07}}], "lowest_form_over_the_lowest_state_of_Cu_here_eV": {"r²SCAN": 0.0, "PBEsol": 0.0, "RPBE": 0.0}}, {"defect": "Cu in place of Rh, with one Rh vacancy", "searched": {"PET-MAD": {"starts": 292, "forms": 266, "paths": 449}, "r²SCAN": {"forms": 18, "paths": 12, "further_tops_looked_at": 11}}, "forms": [{"form": "A", "Cu": {"height_A": 0.52, "neighbours_A": {"Rh": [2.45, 2.52, 2.53, 2.53, 2.55, 2.56, 2.58, 2.61, 2.67]}, "next_atom_beyond_those_A": 3.47, "Voronoi_volume_A3": 13.5, "from_the_nearest_Rh_site_A": 0.05, "Bader_charge_e": 0.16}, "emptiest_Rh_site_before_it_was_emptied": {"height_A": 0.52, "neighbours_A": {"Rh": [2.48, 2.52, 2.55, 2.58, 2.59, 2.6, 2.61, 2.64, 2.66]}, "next_atom_beyond_those_A": 3.45, "Voronoi_volume_A3": 14.0}, "nearest_atom_to_that_site_now_A": 2.13, "Cu_to_that_A": 4.62, "over_the_lowest_form_eV": {"r²SCAN": 0.0}}, {"form": "B", "Cu": {"height_A": 0.53, "neighbours_A": {"Rh": [2.44, 2.52, 2.53, 2.55, 2.56, 2.56, 2.59, 2.59, 2.7]}, "next_atom_beyond_those_A": 3.35, "Voronoi_volume_A3": 13.5, "from_the_nearest_Rh_site_A": 0.07, "Bader_charge_e": 0.17}, "emptiest_Rh_site_before_it_was_emptied": {"height_A": 0.52, "neighbours_A": {"Rh": [2.48, 2.52, 2.55, 2.58, 2.59, 2.6, 2.61, 2.64, 2.66]}, "next_atom_beyond_those_A": 3.45, "Voronoi_volume_A3": 14.0}, "nearest_atom_to_that_site_now_A": 2.18, "Cu_to_that_A": 4.61, "over_the_lowest_form_eV": {"r²SCAN": 0.02}}, {"form": "C", "Cu": {"height_A": 0.52, "neighbours_A": {"Rh": [2.44, 2.51, 2.54, 2.55, 2.55, 2.55, 2.56, 2.59, 2.66]}, "next_atom_beyond_those_A": 3.52, "Voronoi_volume_A3": 13.4, "from_the_nearest_Rh_site_A": 0.04, "Bader_charge_e": 0.16}, "emptiest_Rh_site_before_it_was_emptied": {"height_A": 0.52, "neighbours_A": {"Rh": [2.48, 2.52, 2.55, 2.58, 2.59, 2.6, 2.61, 2.64, 2.66]}, "next_atom_beyond_those_A": 3.45, "Voronoi_volume_A3": 14.0}, "nearest_atom_to_that_site_now_A": 2.19, "Cu_to_that_A": 3.41, "over_the_lowest_form_eV": {"r²SCAN": 0.03}}, {"form": "D", "Cu": {"height_A": 0.81, "neighbours_A": {"Rh": [2.51, 2.55, 2.57, 2.59, 2.61, 2.62, 2.82, 2.97, 3.07]}, "next_atom_beyond_those_A": 3.18, "Voronoi_volume_A3": 16.1, "from_the_nearest_Rh_site_A": 0.14, "Bader_charge_e": 0.22}, "emptiest_Rh_site_before_it_was_emptied": {"height_A": 0.52, "neighbours_A": {"Rh": [2.48, 2.52, 2.55, 2.58, 2.59, 2.6, 2.61, 2.64, 2.66]}, "next_atom_beyond_those_A": 3.45, "Voronoi_volume_A3": 14.0}, "nearest_atom_to_that_site_now_A": 2.18, "Cu_to_that_A": 2.39, "over_the_lowest_form_eV": {"r²SCAN": 0.12}}, {"form": "E", "Cu": {"height_A": 1.3, "neighbours_A": {"Rh": [2.56, 2.57, 2.6, 2.63, 2.67, 2.68, 2.71, 2.73, 2.74, 2.82]}, "next_atom_beyond_those_A": 3.66, "Voronoi_volume_A3": 15.1, "from_the_nearest_Rh_site_A": 0.15, "Bader_charge_e": 0.19}, "emptiest_Rh_site_before_it_was_emptied": {"height_A": 0.52, "neighbours_A": {"Rh": [2.48, 2.52, 2.55, 2.58, 2.59, 2.6, 2.61, 2.64, 2.66]}, "next_atom_beyond_those_A": 3.45, "Voronoi_volume_A3": 14.0}, "nearest_atom_to_that_site_now_A": 2.13, "Cu_to_that_A": 2.41, "over_the_lowest_form_eV": {"r²SCAN": 0.15}}, {"form": "F", "Cu": {"height_A": 0.51, "neighbours_A": {"Rh": [2.44, 2.53, 2.54, 2.54, 2.56, 2.59, 2.59, 2.6, 2.68]}, "next_atom_beyond_those_A": 3.44, "Voronoi_volume_A3": 13.6, "from_the_nearest_Rh_site_A": 0.03, "Bader_charge_e": 0.17}, "emptiest_Rh_site_before_it_was_emptied": {"height_A": 0.85, "neighbours_A": {"Rh": [2.48, 2.52, 2.6, 2.62, 2.64, 2.68, 2.73, 2.77, 2.89, 2.91]}, "next_atom_beyond_those_A": 3.2, "Voronoi_volume_A3": 14.9}, "nearest_atom_to_that_site_now_A": 2.24, "Cu_to_that_A": 4.19, "over_the_lowest_form_eV": {"r²SCAN": 0.33}}, {"form": "G", "Cu": {"height_A": 0.55, "neighbours_A": {"Rh": [2.48, 2.5, 2.53, 2.55, 2.56, 2.6, 2.63, 2.84, 3.07]}, "next_atom_beyond_those_A": 3.42, "Voronoi_volume_A3": 15.5, "from_the_nearest_Rh_site_A": 0.31, "Bader_charge_e": 0.19}, "emptiest_Rh_site_before_it_was_emptied": {"height_A": 1.38, "neighbours_A": {"Rh": [2.55, 2.61, 2.63, 2.66, 2.68, 2.68, 2.72, 2.72, 2.73, 2.74, 2.91]}, "next_atom_beyond_those_A": 3.59, "Voronoi_volume_A3": 14.5}, "nearest_atom_to_that_site_now_A": 2.31, "Cu_to_that_A": 2.31, "over_the_lowest_form_eV": {"r²SCAN": 0.46}}, {"form": "H", "Cu": {"height_A": 0.94, "neighbours_A": {"Rh": [2.46, 2.49, 2.57, 2.59, 2.6, 2.65, 2.76, 2.78, 2.88]}, "next_atom_beyond_those_A": 3.31, "Voronoi_volume_A3": 15.6, "from_the_nearest_Rh_site_A": 0.12, "Bader_charge_e": 0.22}, "emptiest_Rh_site_before_it_was_emptied": {"height_A": 1.38, "neighbours_A": {"Rh": [2.55, 2.61, 2.63, 2.66, 2.68, 2.68, 2.72, 2.72, 2.73, 2.74, 2.91]}, "next_atom_beyond_those_A": 3.59, "Voronoi_volume_A3": 14.5}, "nearest_atom_to_that_site_now_A": 2.36, "Cu_to_that_A": 2.61, "over_the_lowest_form_eV": {"r²SCAN": 0.58}}, {"form": "I", "Cu": {"height_A": 0.5, "neighbours_A": {"Rh": [2.4, 2.47, 2.49, 2.53, 2.54, 2.55, 2.6, 2.66]}, "next_atom_beyond_those_A": 3.32, "Voronoi_volume_A3": 13.7, "from_the_nearest_Rh_site_A": 0.16, "Bader_charge_e": 0.13}, "emptiest_Rh_site_before_it_was_emptied": {"height_A": 1.38, "neighbours_A": {"Rh": [2.55, 2.61, 2.63, 2.66, 2.68, 2.68, 2.72, 2.72, 2.73, 2.74, 2.91]}, "next_atom_beyond_those_A": 3.59, "Voronoi_volume_A3": 14.5}, "nearest_atom_to_that_site_now_A": 1.52, "Cu_to_that_A": 2.65, "host_atoms_well_off_their_sites": 1, "over_the_lowest_form_eV": {"r²SCAN": 0.61}}], "lowest_form_over_the_lowest_state_of_Cu_here_eV": {"r²SCAN": 1.01, "PBEsol": 1.06, "RPBE": 0.9}, "main_hops": [{"hop": 1, "between_forms": ["I", "E"], "atoms_that_move_A": [["Cu", 2.5], ["Rh", 1.23]], "Cu_at_the_top": {"height_A": 0.23, "neighbours_A": {"Rh": [2.38, 2.45, 2.55, 2.68, 2.84]}, "next_atom_beyond_those_A": 3.03, "Voronoi_volume_A3": 17.6, "Bader_charge_e": 0.24}, "top_over_its_two_ends_eV": {"r²SCAN": [0.18, 0.65]}, "top_over_the_lowest_form_eV": {"r²SCAN": 0.8}}, {"hop": 2, "between_forms": ["I", "one that isn't listed"], "atoms_that_move_A": [["Rh", 2.28], ["Rh", 1.26]], "Rh_at_the_top": {"height_A": 0.53, "neighbours_A": {"Rh": [2.48, 2.49, 2.55, 2.63, 2.7, 2.72, 2.73, 2.94], "Cu": [2.71]}, "next_atom_beyond_those_A": 3.17, "Voronoi_volume_A3": 15.6, "Bader_charge_e": -0.0}, "top_over_the_lowest_form_eV": {"r²SCAN": 0.85}}, {"hop": 3, "between_forms": ["one that isn't listed", "H"], "atoms_that_move_A": [["Rh", 2.82]], "Rh_at_the_top": {"height_A": 0.56, "neighbours_A": {"Rh": [2.42, 2.53, 2.57, 2.61, 2.82, 3.06], "Cu": [2.55]}, "next_atom_beyond_those_A": 3.1, "Voronoi_volume_A3": 16.9, "Bader_charge_e": 0.01}, "top_over_the_lowest_form_eV": {"r²SCAN": 0.86}}, {"hop": 4, "between_forms": ["F", "G"], "atoms_that_move_A": [["Rh", 2.81]], "Rh_at_the_top": {"height_A": 0.59, "neighbours_A": {"Rh": [2.41, 2.53, 2.6, 2.65, 2.74, 2.95], "Cu": [2.62]}, "next_atom_beyond_those_A": 3.17, "Voronoi_volume_A3": 16.9, "Bader_charge_e": 0.01}, "top_over_its_two_ends_eV": {"r²SCAN": [0.56, 0.43]}, "top_over_the_lowest_form_eV": {"r²SCAN": 0.89}}, {"hop": 5, "between_forms": ["D", "H"], "atoms_that_move_A": [["Rh", 2.28]], "Rh_at_the_top": {"height_A": 0.53, "neighbours_A": {"Cu": [2.44], "Rh": [2.52, 2.57, 2.59, 2.65, 2.71, 2.82, 2.96]}, "next_atom_beyond_those_A": 3.14, "Voronoi_volume_A3": 16.4, "Bader_charge_e": -0.03}, "top_over_its_two_ends_eV": {"r²SCAN": [0.79, 0.33]}, "top_over_the_lowest_form_eV": {"r²SCAN": 0.91}}], "lowest_route_along_[-111]": {"hops_in_a_repeat": 14, "repeat_A": {"[-111]": 6.58, "[1-45]": 0.0}, "highest_hop": 4, "migration_barrier_eV": {"r²SCAN": 0.89, "PBEsol": 0.99, "RPBE": 0.82}}, "lowest_route_along_[1-45]": {"hops_in_a_repeat": 13, "repeat_A": {"[-111]": 2.19, "[1-45]": 4.11}, "highest_hop": 5, "migration_barrier_eV": {"r²SCAN": 0.91, "PBEsol": 0.99, "RPBE": 0.82}}}, {"defect": "Cu as an interstitial, or on a site beside an interstitial Rh atom", "searched": {"PET-MAD": {"starts": 174, "forms": 30, "paths": 360}, "r²SCAN": {"forms": 4, "paths": 5, "further_tops_looked_at": 2}}, "forms": [{"form": "A", "Cu": {"height_A": 0.5, "neighbours_A": {"Rh": [2.34, 2.34, 2.39, 2.39, 2.4, 2.43, 2.55, 2.56, 2.6]}, "next_atom_beyond_those_A": 3.25, "Voronoi_volume_A3": 11.6, "from_the_nearest_Rh_site_A": 2.08, "Bader_charge_e": 0.15}, "over_the_lowest_form_eV": {"r²SCAN": 0.0}}, {"form": "B", "Cu": {"height_A": 1.16, "neighbours_A": {"Rh": [2.41, 2.41, 2.54, 2.54, 2.55, 2.55, 2.69, 2.7, 2.72, 2.82]}, "next_atom_beyond_those_A": 3.46, "Voronoi_volume_A3": 13.6, "from_the_nearest_Rh_site_A": 0.47, "Bader_charge_e": 0.21}, "Rh_atom_farthest_off_a_site": {"height_A": 0.48, "neighbours_A": {"Rh": [2.38, 2.4, 2.44, 2.47, 2.48, 2.52, 2.53, 2.66], "Cu": [2.41]}, "next_atom_beyond_those_A": 3.2, "Voronoi_volume_A3": 12.1, "from_the_nearest_Rh_site_A": 2.0}, "Cu_to_that_A": 2.41, "host_atoms_well_off_their_sites": 1, "over_the_lowest_form_eV": {"r²SCAN": 0.69}}, {"form": "C", "Cu": {"height_A": 0.68, "neighbours_A": {"Rh": [2.4, 2.41, 2.48, 2.48, 2.52, 2.62, 2.67, 2.76, 2.93, 3.0]}, "next_atom_beyond_those_A": 3.22, "Voronoi_volume_A3": 13.6, "from_the_nearest_Rh_site_A": 0.3, "Bader_charge_e": 0.18}, "Rh_atom_farthest_off_a_site": {"height_A": 0.4, "neighbours_A": {"Rh": [2.35, 2.41, 2.44, 2.47, 2.49, 2.57, 2.59, 2.6], "Cu": [2.4]}, "next_atom_beyond_those_A": 3.38, "Voronoi_volume_A3": 12.1, "from_the_nearest_Rh_site_A": 2.0}, "Cu_to_that_A": 2.4, "host_atoms_well_off_their_sites": 1, "over_the_lowest_form_eV": {"r²SCAN": 0.71}}, {"form": "D", "Cu": {"height_A": 1.13, "neighbours_A": {"Rh": [2.37, 2.47, 2.49, 2.52, 2.59, 2.6, 2.71, 2.79, 2.9]}, "next_atom_beyond_those_A": 3.04, "Voronoi_volume_A3": 14.1, "from_the_nearest_Rh_site_A": 0.35, "Bader_charge_e": 0.23}, "Rh_atom_farthest_off_a_site": {"height_A": 0.37, "neighbours_A": {"Rh": [2.36, 2.4, 2.43, 2.48, 2.51, 2.51, 2.59, 2.64], "Cu": [2.37]}, "next_atom_beyond_those_A": 3.34, "Voronoi_volume_A3": 12.0, "from_the_nearest_Rh_site_A": 2.01}, "Cu_to_that_A": 2.37, "host_atoms_well_off_their_sites": 1, "over_the_lowest_form_eV": {"r²SCAN": 0.74}}], "lowest_form_over_the_lowest_state_of_Cu_here_eV": {"r²SCAN": 0.86, "PBEsol": 0.93, "RPBE": 0.84}, "main_hops": [{"hop": 1, "between_forms": ["A", "B"], "atoms_that_move_A": [["Cu", 2.33], ["Rh", 2.03]], "Cu_at_the_top": {"height_A": 0.2, "neighbours_A": {"Rh": [2.31, 2.41, 2.42, 2.44, 2.66, 2.72, 2.82, 2.86]}, "next_atom_beyond_those_A": 3.02, "Voronoi_volume_A3": 14.4, "Bader_charge_e": 0.26}, "top_over_its_two_ends_eV": {"r²SCAN": [1.26, 0.57]}, "top_over_the_lowest_form_eV": {"r²SCAN": 1.26}}, {"hop": 2, "between_forms": ["B", "D"], "atoms_that_move_A": [["Rh", 2.5], ["Rh", 2.06]], "Rh_at_the_top": {"height_A": 0.67, "neighbours_A": {"Rh": [2.35, 2.4, 2.47, 2.57, 2.59, 2.62, 2.82], "Cu": [2.39]}, "next_atom_beyond_those_A": 3.11, "Voronoi_volume_A3": 13.9, "Bader_charge_e": -0.03}, "top_over_its_two_ends_eV": {"r²SCAN": [1.0, 0.96]}, "top_over_the_lowest_form_eV": {"r²SCAN": 1.69}}, {"hop": 3, "between_forms": ["C", "B"], "atoms_that_move_A": [["Cu", 2.41], ["Rh", 2.16], ["Rh", 2.06]], "Cu_at_the_top": {"height_A": 0.06, "neighbours_A": {"Rh": [2.6, 2.62, 2.68, 2.69, 2.72, 2.74, 2.75, 2.76, 2.9, 2.92, 3.04]}, "next_atom_beyond_those_A": 3.54, "Voronoi_volume_A3": 16.0, "Bader_charge_e": 0.25}, "top_over_its_two_ends_eV": {"r²SCAN": [1.35, 1.37]}, "top_over_the_lowest_form_eV": {"r²SCAN": 2.06}}], "lowest_route_along_[-111]": {"hops_in_a_repeat": 6, "repeat_A": {"[-111]": 6.58, "[1-45]": 0.0}, "highest_hop": 2, "migration_barrier_eV": {"r²SCAN": 1.69, "PBEsol": 1.8, "RPBE": 1.49}}, "lowest_route_along_[1-45]": {"hops_in_a_repeat": 3, "repeat_A": {"[-111]": 2.19, "[1-45]": 4.11}, "highest_hop": 3, "migration_barrier_eV": {"r²SCAN": 2.06, "PBEsol": 2.19, "RPBE": 1.73}}}], "result": {"in the perfect crystal": {"carried_in_r²SCAN_by": "Cu in place of Rh, with one Rh vacancy", "activation_energy_eV": {"r²SCAN": 3.44, "PBEsol": 3.78, "RPBE": 3.21}}, "along [-111]": {"carried_in_r²SCAN_by": "Cu in place of Rh, with one Rh vacancy", "activation_energy_eV": {"r²SCAN": 1.9, "PBEsol": 2.05, "RPBE": 1.72}}, "along [1-45]": {"carried_in_r²SCAN_by": "Cu in place of Rh, with one Rh vacancy", "activation_energy_eV": {"r²SCAN": 1.92, "PBEsol": 2.05, "RPBE": 1.72}}, "segregation_energy_eV_negative_if_bound": {"r²SCAN": -0.19, "PBEsol": -0.26, "RPBE": -0.17}, "easiest_top_over_the_lowest_state_in_the_perfect_crystal_eV": {"r²SCAN": 1.71, "PBEsol": 1.79, "RPBE": 1.55}, "easiest_direction_less_the_perfect_crystal_eV": {"r²SCAN": -1.54, "PBEsol": -1.73, "RPBE": -1.49}, "agreement": "The methods agree on the sign. In r²SCAN, PBEsol and RPBE the activation energy is lower along the boundary. They span 0.24 eV, or 14% of the largest.", "with_the_segregation_energy_counted": {"about": "That difference plus the segregation energy is the change in the activation energy of the flux of Cu, while it's dilute and in equilibrium with the perfect crystal. A strongly bound one soon fills its sites, and then gains less.", "easiest_direction_less_the_perfect_crystal_eV": {"r²SCAN": -1.73, "PBEsol": -1.99, "RPBE": -1.66}, "agreement": "The methods agree on the sign. In r²SCAN, PBEsol and RPBE that flux has a lower activation energy along the boundary. They span 0.33 eV, or 17% of the largest."}, "log10_rates": {"about": "The common logarithm of (kT/h) exp(−E/kT), per second, with that activation energy as E. The prefactor is assumed, and entropies and correlation are left out, so it may be off by a few powers of ten.", "at_100_C": {"easiest direction": {"r²SCAN": -12.8, "PBEsol": -14.8, "RPBE": -10.3, "spread": 4.5}, "perfect crystal": {"r²SCAN": -33.6, "PBEsol": -38.2, "RPBE": -30.5, "spread": 7.7}}, "at_400_C": {"easiest direction": {"r²SCAN": -1.1, "PBEsol": -2.2, "RPBE": 0.3, "spread": 2.5}, "perfect crystal": {"r²SCAN": -12.6, "PBEsol": -15.2, "RPBE": -10.9, "spread": 4.3}}}}, "structures": {"of": "Cu in place of Rh, with one Rh vacancy, at the boundary, relaxed in r²SCAN", "cell_A": [[8.7772, -4.1051, 0.0], [2.1943, 8.2103, 0.0], [0.0, 0.0, 24.8754]], "boundary_at_z_A": 12.44, "symbols": "Rh Rh Rh Rh Rh Rh Rh Rh Rh Rh Rh Rh Rh Rh Rh Rh Rh Rh Rh Rh Rh Rh Rh Rh Rh Rh Rh Rh Rh Rh Rh Rh Rh Rh Rh Rh Rh Rh Rh Rh Rh Rh Rh Rh Rh Rh Rh Rh Rh Rh Rh Rh Rh Rh Rh Rh Rh Rh Rh Rh Rh Rh Rh Rh Rh Rh Rh Rh Rh Rh Rh Rh Rh Rh Rh Rh Rh Rh Rh Rh Rh Rh Rh Rh Rh Rh Rh Rh Rh Rh Rh Rh Rh Rh Rh Rh Rh Rh Rh Rh Rh Rh Rh Rh Rh Rh Rh Rh Rh Rh Rh Rh Rh Rh Rh Rh Rh Rh Rh Rh Rh Rh Rh Rh Rh Rh Rh Rh Rh Rh Rh Rh Rh Rh Rh Rh Rh Rh Rh Rh Rh Rh Cu", "lowest_form_A": [[2.66, 3.67, 0.52], [0.66, 5.29, 0.85], [0.54, 2.43, 1.38], [-1.68, 3.95, 1.9], [1.61, 3.95, 22.97], [1.64, 6.53, 23.5], [-0.44, 1.18, 24.03], [-0.63, 3.67, 24.35], [9.25, 3.67, 0.52], [7.24, 5.29, 0.85], [7.12, 2.43, 1.38], [4.9, 3.95, 1.9], [8.19, 3.95, 22.97], [8.22, 6.53, 23.5], [6.14, 1.18, 24.03], [5.96, 3.67, 24.35], [7.05, 7.78, 0.52], [5.04, 9.39, 0.85], [4.93, 6.53, 1.38], [2.71, 8.06, 1.9], [6.0, 8.06, 22.97], [6.02, 10.64, 23.5], [3.95, 5.29, 24.03], [3.76, 7.78, 24.35], [2.74, 5.44, 2.44], [2.72, 2.78, 2.96], [0.52, 4.25, 3.43], [0.53, 1.62, 3.96], [-1.66, 3.08, 4.47], [2.73, 4.55, 4.99], [0.53, 6.01, 5.49], [0.52, 3.38, 6.0], [0.52, 0.76, 6.51], [2.71, 6.33, 7.01], [2.72, 3.69, 7.53], [0.51, 5.15, 8.05], [0.5, 2.5, 8.56], [-1.67, 3.96, 9.08], [2.69, 5.48, 9.55], [2.68, 2.78, 10.08], [0.55, 4.25, 10.58], [0.46, 1.63, 11.1], [2.41, 7.09, 11.72], [-0.5, 4.55, 12.9], [1.55, 2.94, 13.2], [1.66, 5.73, 13.82], [3.89, 4.24, 14.28], [-0.53, 2.76, 14.8], [-0.53, 5.43, 15.32], [1.68, 3.95, 15.8], [1.66, 6.59, 16.33], [3.86, 5.12, 16.84], [-0.53, 3.66, 17.35], [1.66, 2.2, 17.87], [1.66, 4.84, 18.35], [1.65, 7.46, 18.89], [-0.53, 1.89, 19.37], [-0.54, 4.53, 19.88], [1.66, 3.08, 20.41], [1.65, 5.71, 20.92], [3.83, 4.24, 21.46], [-0.55, 2.77, 21.91], [-0.54, 5.43, 22.43], [9.32, 5.44, 2.44], [9.31, 2.78, 2.96], [7.11, 4.25, 3.42], [7.12, 1.62, 3.95], [4.92, 3.08, 4.46], [9.31, 4.54, 4.99], [7.11, 6.01, 5.49], [7.1, 3.37, 5.97], [7.11, 0.75, 6.51], [9.29, 6.32, 7.01], [9.29, 3.68, 7.51], [7.09, 5.13, 8.03], [7.09, 2.51, 8.53], [4.89, 3.98, 9.1], [9.3, 5.42, 9.56], [9.26, 2.82, 10.07], [7.15, 4.27, 10.59], [7.08, 1.7, 11.05], [9.15, 6.84, 11.71], [6.15, 4.54, 12.94], [8.32, 3.07, 13.01], [8.29, 5.71, 13.75], [10.47, 4.24, 14.22], [6.09, 2.76, 14.79], [6.07, 5.41, 15.36], [8.28, 3.95, 15.77], [8.25, 6.58, 16.32], [10.44, 5.12, 16.83], [6.05, 3.65, 17.37], [8.24, 2.2, 17.87], [8.25, 4.83, 18.34], [8.24, 7.46, 18.89], [6.05, 1.88, 19.39], [6.05, 4.53, 19.89], [8.24, 3.07, 20.41], [8.24, 5.71, 20.92], [10.42, 4.24, 21.45], [6.03, 2.77, 21.92], [6.04, 5.43, 22.43], [7.13, 9.54, 2.44], [7.12, 6.88, 2.96], [4.91, 8.36, 3.43], [4.92, 5.73, 3.95], [2.73, 7.19, 4.47], [7.11, 8.65, 4.99], [4.92, 10.12, 5.49], [4.91, 7.48, 5.99], [4.91, 4.86, 6.52], [7.1, 10.44, 7.0], [7.11, 7.78, 7.51], [4.9, 9.25, 8.03], [4.9, 6.6, 8.55], [2.71, 8.08, 9.09], [7.1, 9.56, 9.52], [7.1, 6.87, 10.05], [4.95, 8.37, 10.55], [4.88, 5.83, 11.12], [6.96, 11.13, 11.65], [7.21, 8.63, 11.92], [3.96, 8.63, 12.92], [5.96, 7.01, 13.3], [6.05, 9.85, 13.82], [8.27, 8.35, 14.31], [3.85, 6.86, 14.82], [3.86, 9.53, 15.34], [6.06, 8.05, 15.84], [6.07, 10.7, 16.34], [8.25, 9.23, 16.84], [3.85, 7.76, 17.37], [6.05, 6.3, 17.88], [6.05, 8.94, 18.36], [6.04, 11.56, 18.9], [3.85, 5.99, 19.39], [3.85, 8.64, 19.89], [6.05, 7.18, 20.42], [6.04, 9.82, 20.93], [8.22, 8.34, 21.45], [3.84, 6.88, 21.92], [3.85, 9.54, 22.44], [2.84, 4.58, 11.91]], "top_of_the_easiest_route_A": [[2.66, 3.67, 0.52], [0.66, 5.29, 0.85], [0.54, 2.43, 1.38], [-1.68, 3.95, 1.9], [1.61, 3.95, 22.97], [1.64, 6.53, 23.5], [-0.44, 1.18, 24.03], [-0.63, 3.67, 24.35], [9.25, 3.67, 0.52], [7.24, 5.29, 0.85], [7.12, 2.43, 1.38], [4.9, 3.95, 1.9], [8.19, 3.95, 22.97], [8.22, 6.53, 23.5], [6.14, 1.18, 24.03], [5.96, 3.67, 24.35], [7.05, 7.78, 0.52], [5.04, 9.39, 0.85], [4.93, 6.53, 1.38], [2.71, 8.06, 1.9], [6.0, 8.06, 22.97], [6.02, 10.64, 23.5], [3.95, 5.29, 24.03], [3.76, 7.78, 24.35], [2.74, 5.43, 2.44], [2.72, 2.77, 2.95], [0.52, 4.24, 3.42], [0.52, 1.61, 3.95], [-1.67, 3.08, 4.46], [2.71, 4.54, 4.99], [0.51, 5.99, 5.48], [0.51, 3.36, 5.98], [0.51, 0.74, 6.5], [2.69, 6.31, 7.0], [2.69, 3.68, 7.51], [0.48, 5.12, 8.04], [0.49, 2.49, 8.55], [-1.71, 3.94, 9.06], [2.67, 5.46, 9.53], [2.7, 2.8, 10.07], [0.54, 4.23, 10.58], [0.5, 1.64, 11.1], [2.51, 7.07, 11.64], [-0.43, 4.5, 12.96], [1.64, 2.94, 13.17], [1.7, 5.75, 13.79], [3.94, 4.28, 14.28], [-0.48, 2.76, 14.83], [-0.48, 5.43, 15.37], [1.72, 3.96, 15.8], [1.7, 6.6, 16.32], [3.89, 5.14, 16.84], [-0.51, 3.66, 17.38], [1.68, 2.21, 17.88], [1.69, 4.84, 18.36], [1.68, 7.47, 18.9], [-0.52, 1.89, 19.39], [-0.52, 4.54, 19.89], [1.67, 3.08, 20.42], [1.66, 5.72, 20.92], [3.84, 4.25, 21.46], [-0.54, 2.78, 21.92], [-0.54, 5.44, 22.44], [9.32, 5.44, 2.44], [9.3, 2.77, 2.95], [7.1, 4.24, 3.42], [7.11, 1.61, 3.95], [4.91, 3.07, 4.46], [9.29, 4.54, 4.98], [7.1, 6.0, 5.49], [7.08, 3.36, 5.98], [7.1, 0.73, 6.51], [9.28, 6.31, 7.0], [9.26, 3.66, 7.5], [7.06, 5.11, 8.02], [7.06, 2.47, 8.54], [4.87, 3.98, 9.12], [9.26, 5.43, 9.51], [9.23, 2.75, 10.06], [7.07, 4.24, 10.55], [7.03, 1.61, 11.11], [9.14, 7.04, 11.6], [9.31, 4.56, 11.92], [6.19, 4.54, 12.96], [8.14, 2.86, 13.25], [8.23, 5.83, 13.82], [10.53, 4.26, 14.25], [6.09, 2.79, 14.86], [6.08, 5.48, 15.34], [8.3, 3.98, 15.8], [8.28, 6.6, 16.35], [10.47, 5.12, 16.84], [6.08, 3.68, 17.38], [8.28, 2.22, 17.88], [8.27, 4.85, 18.36], [8.26, 7.47, 18.91], [6.07, 1.91, 19.38], [6.06, 4.54, 19.9], [8.26, 3.08, 20.42], [8.25, 5.72, 20.93], [10.42, 4.25, 21.46], [6.04, 2.78, 21.92], [6.05, 5.44, 22.44], [7.12, 9.54, 2.44], [7.11, 6.88, 2.96], [4.91, 8.34, 3.43], [4.91, 5.72, 3.96], [2.71, 7.18, 4.46], [7.1, 8.65, 5.0], [4.9, 10.11, 5.47], [4.89, 7.47, 5.99], [4.89, 4.84, 6.52], [7.08, 10.42, 7.02], [7.08, 7.76, 7.52], [4.88, 9.25, 8.0], [4.86, 6.58, 8.55], [2.67, 8.05, 9.05], [7.07, 9.53, 9.56], [7.01, 6.82, 10.06], [4.89, 8.41, 10.44], [4.99, 6.31, 11.84], [6.98, 11.05, 11.7], [7.0, 8.46, 12.04], [4.14, 8.59, 12.9], [6.1, 9.91, 13.9], [8.3, 8.36, 14.33], [3.93, 6.87, 14.78], [3.9, 9.54, 15.33], [6.1, 8.07, 15.82], [6.09, 10.72, 16.38], [8.27, 9.24, 16.86], [3.88, 7.77, 17.36], [6.07, 6.32, 17.89], [6.07, 8.95, 18.37], [6.06, 11.58, 18.92], [3.87, 6.0, 19.38], [3.86, 8.64, 19.89], [6.06, 7.19, 20.42], [6.05, 9.82, 20.92], [8.23, 8.35, 21.46], [3.84, 6.88, 21.92], [3.85, 9.54, 22.44], [3.0, 4.62, 11.88]]}, "notes_on_the_results": {"doubts": ["For Cu as an interstitial, or on a site beside an interstitial Rh atom, at the boundary: its highest hop along [1-45] moves 3 atoms at once, by 6.6 Å in all, in a cell only 8.5 Å wide, so its barrier may depend on that width."]}, "run_times": ["search for forms and paths on the learned potential PET-MAD, 17 runs (107 to 145 atoms): 2 to 1,201 s each on 8 vCPUs (AMD EPYC, Intel Xeon).", "search for forms and paths on the learned potential PET-MAD, 2 runs (143 to 145 atoms): 2,499 to 2,939 s each on 16 vCPUs (AMD EPYC).", "force constants on the learned potential PET-MAD, from which DFT's optimiser starts, 18 runs (143 to 145 atoms): 49 to 328 s each on 8 vCPUs (AMD EPYC, Intel Xeon).", "r²SCAN relaxations of forms, paths and saddles in the DFT code, 21 runs (143 to 145 atoms): 17 to 126 s each on one H100.", "r²SCAN single point, with a search for lower electronic states, in the DFT code, 30 runs (107 to 145 atoms): 35 to 65 s each on one H100.", "PBEsol stresses of the perfect crystal, for its lattice, in the DFT code (1 atoms): 6 s on 16 vCPUs (AMD EPYC).", "PBEsol single point, with a search for lower electronic states, in the DFT code, 8 runs (143 to 145 atoms): 24 to 41 s each on one H100.", "RPBE stresses of the perfect crystal, for its lattice, in the DFT code (1 atoms): 5 s on 16 vCPUs (AMD EPYC).", "RPBE single point, with a search for lower electronic states, in the DFT code, 8 runs (143 to 145 atoms): 26 to 34 s each on one H100.", "r²SCAN single point, with a search for lower electronic states, in the DFT code, 2 runs (108 to 144 atoms): 39 to 45 s each on one H200.", "PBEsol single point, with a search for lower electronic states, in the DFT code (144 atoms): 28 s on one H200.", "RPBE single point, with a search for lower electronic states, in the DFT code (144 atoms): 24 s on one H200.", "r²SCAN relaxations of forms, paths and saddles in the DFT code, 6 runs (107 to 108 atoms): 240 to 725 s each on 8 vCPUs (AMD EPYC, Intel Xeon).", "PBEsol single point, with a search for lower electronic states, in the DFT code, 5 runs (107 to 108 atoms): 139 to 588 s each on 8 vCPUs (AMD EPYC, AMD EPYC 9755, Intel Xeon).", "RPBE single point, with a search for lower electronic states, in the DFT code, 5 runs (107 to 108 atoms): 259 to 729 s each on 8 vCPUs (AMD EPYC, AMD EPYC 9755, Intel Xeon)."]}